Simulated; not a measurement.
{"subject": "The ideal tensile strength of the Σ3 (111)[1-10] symmetric tilt boundary of Mo (bcc), with H as an interstitial", "series": ["Tensile strength of the Σ3 (111)[1-10] symmetric tilt boundary of Mo (bcc) with guests, at 5.8 atoms per nm²", "Tensile strength of grain boundaries of Mo (bcc) with H"], "method": "Plane-wave PAW DFT in VASP 6.6.1 (our patched build, which its runs name), at 0 K, without vibrations or spin–orbit coupling. A periodic bicrystal is stretched along its boundaries' normal, with its width held at the bulk's and no shear strain, and its atoms are relaxed at each step. The strength is the highest normal stress on that path. r²SCAN, PBEsol and RPBE each have a path of their own, on their own lattice and with their own random shaking. The cell is too small for a crack or a dislocation to start locally, so this is an ideal strength, far above a real one. The cell has 30 sites, is 4.5 Å across at its narrowest, and has two equivalent boundaries about 14 Å apart. Their starting form was proposed by a search on potentials, relaxed by DFT in our DFT code, and scaled to VASP's lattice. Strains count from that clean cell's height. Each boundary has one H atom for every 0.17 nm², started at the site that was lowest for it in a wider cell, though another may be lower at this coverage. Whether so much would gather there isn't tested. A large guest's path starts compressed, and that of a small one on a site may start stretched. The clean boundary is pulled in the same cell, which may be wider than its smallest repeat, and so weaker. The steps are of 3% strain, until the stress has fallen by a fifth, or for three steps after its highest. Two more, of 1.5% and 0.75%, then start from the highest point so far. Each step's start is shaken by 0.02 Å, and relaxed without symmetry, by an optimiser of ours, to 0.008 eV/Å, or until its stress is 30% under the highest. So a stress that is marked as not fully relaxed shows only where we stopped, and might have fallen to nothing. No test for saddles follows, and the highest point usually lies slightly past an instability. The datasets are H and Mo_sv, the cutoff is 450 eV, and the Gaussian smearing is 0.15 eV. The bicrystal's mesh is 7×7×1. Stresses are corrected for the basis's own (Pulay) stress, which was found from the bulk's energies, and is +0.2 GPa in r²SCAN. The k-points that are listed for the lattice's runs are counted before the crystal's symmetry reduced them. The paths have no spin. r²SCAN's highest point is also solved from a start with parallel moments on its transition metals, though a rough first run in PBEsol can remove weak ones.", "known_errors": "In our tests, other shaking and a finer k-mesh changed 15 strengths of six boundaries by a median 2%, but one by over 10% (Cu with Bi), and moved Cu's stresses before the peak by up to 9% of its strength, and Al's by about 5%. Merely rerunning an Ir boundary that rearranges changed its strength by up to 12%. Doubling the cell's narrow side lowered the strength of Mo's Σ5 (310) by 11%, and made the Σ3 (111) of Mo and W give way sooner too, but didn't change that of NiAl's Σ5 (310). A second code, our DFT code, with the unstretched cell's height and shear relaxed, gave seven r²SCAN strengths from 5% lower to 0.5% higher. ", "lab_check": "This sort passed its lab check, of the sign of a guest's effect in metals, but with no margin. By the median of two or three boundaries, r²SCAN had the right sign for 36 of 37 pairs of guest and metal that mechanical tests find embrittled, and for 4 of 6 that they find strengthened. Three of those six changes are within 2% of zero, and it wrongly has Th weaken Ir by about 30%. Two more pairs had too few values. Most of the measurements are loose, and the strengths' sizes are unchecked.", "the_clean_boundary": {"strain_percent_and_stress_GPa": {"r²SCAN": [[0.0, -0.2], [3.0, 8.7], [6.0, 16.4], [9.0, 22.6], [12.0, 27.7], [15.0, 31.9], [18.0, 35.0], [21.0, 37.6], [21.75, 38.1], [22.5, 25.2, "not fully relaxed"], [24.0, 24.1, "not fully relaxed"]], "PBEsol": [[0.0, -0.6], [3.0, 9.4], [6.0, 17.3], [9.0, 23.7], [12.0, 28.9], [15.0, 33.1], [18.0, 36.3], [21.0, 38.6], [22.5, 39.5], [23.25, 27.5, "not fully relaxed"], [24.0, 25.2, "not fully relaxed"]], "RPBE": [[0.0, -0.8], [3.0, 7.9], [6.0, 15.0], [9.0, 20.7], [12.0, 25.3], [15.0, 29.1], [18.0, 31.9], [21.0, 33.9], [21.75, 22.1, "not fully relaxed"], [22.5, 23.5, "not fully relaxed"], [24.0, 22.9, "not fully relaxed"]]}, "strength_GPa": {"r²SCAN": 38.1, "PBEsol": 39.5, "RPBE": 33.9}, "r²SCAN_at_the_highest_stress": {"mean_sideways_stress_GPa": 26.0, "shear_stress_on_the_plane_GPa": 0.0}, "r²SCAN_structures": {"most_stretched_bond": {"atoms": "Mo–Mo", "length_A": {"at_0_percent": 2.86, "at_the_highest_stress": 3.7}, "its_nearer_atom_from_a_boundary_A": 0.0}, "roomiest_hole": {"at_0_percent": {"radius_to_the_nearest_nucleus_A": 2.1, "that_atom's_first_distance_from_a_boundary_A": 2}, "at_the_highest_stress": {"radius_to_the_nearest_nucleus_A": 2.5, "that_atom's_first_distance_from_a_boundary_A": 0}, "at_24_percent_not_fully_relaxed": {"radius_to_the_nearest_nucleus_A": 3.3, "that_atom's_first_distance_from_a_boundary_A": 0}}, "largest_sideways_slip_between_neighbours_A": {"at_the_highest_stress": 0.3, "at_24_percent_not_fully_relaxed": 0.3}}}, "the_boundary_with_H": {"strain_percent_and_stress_GPa": {"r²SCAN": [[0.0, -2.7], [3.0, 7.7], [6.0, 16.1], [9.0, 22.4], [12.0, 27.3], [15.0, 31.3], [16.5, 32.8], [17.25, 21.2, "not fully relaxed"], [18.0, 21.8, "not fully relaxed"]], "PBEsol": [[0.0, -2.8], [3.0, 8.0], [6.0, 16.8], [9.0, 23.5], [12.0, 28.6], [15.0, 32.6], [16.5, 34.2], [17.25, 21.3, "not fully relaxed"], [18.0, 21.6, "not fully relaxed"]], "RPBE": [[0.0, -2.8], [3.0, 6.8], [6.0, 14.6], [9.0, 20.5], [12.0, 25.0], [15.0, 28.5], [16.5, 29.8], [17.25, 20.8, "not fully relaxed"], [18.0, 18.4, "not fully relaxed"]]}, "strength_GPa": {"r²SCAN": 32.8, "PBEsol": 34.2, "RPBE": 29.8}, "r²SCAN_at_the_highest_stress": {"mean_sideways_stress_GPa": 21.2, "shear_stress_on_the_plane_GPa": 0.0}, "r²SCAN_structures": {"most_stretched_bond": {"atoms": "H–Mo", "length_A": {"at_0_percent": 2.21, "at_the_highest_stress": 2.8}, "its_nearer_atom_from_a_boundary_A": 0.0}, "roomiest_hole": {"at_0_percent": {"radius_to_the_nearest_nucleus_A": 1.9, "that_atom's_first_distance_from_a_boundary_A": 0}, "at_the_highest_stress": {"radius_to_the_nearest_nucleus_A": 2.1, "that_atom's_first_distance_from_a_boundary_A": 1}, "at_18_percent_not_fully_relaxed": {"radius_to_the_nearest_nucleus_A": 2.7, "that_atom's_first_distance_from_a_boundary_A": 1}}, "largest_sideways_slip_between_neighbours_A": {"at_the_highest_stress": 0.3, "at_18_percent_not_fully_relaxed": 1.8}}}, "result": {"strength_GPa": {"r²SCAN": 32.8, "PBEsol": 34.2, "RPBE": 29.8}, "change_from_the_clean_boundary_percent": {"r²SCAN": -13.8, "PBEsol": -13.4, "RPBE": -12.0}, "agreement": "The methods span 13% of the highest strength. In r²SCAN, PBEsol and RPBE it's weaker than the clean boundary."}, "structure": {"about": "The bicrystal at its highest stress, relaxed in r²SCAN, in Cartesian Å. Its boundaries began near 0.5 and 0.0 of its height.", "cell": [[4.462, 0.0, 0.0], [2.231, 3.864, 0.0], [0.0, 0.0, 32.445]], "atoms": ["Mo 3.26 1.91 0.01", "Mo 1.12 0.65 1.44", "Mo 5.58 3.22 2.50", "Mo 3.35 1.94 3.50", "Mo 1.11 0.65 4.51", "Mo 5.57 3.22 5.53", "Mo 3.34 1.94 6.56", "Mo 1.11 0.65 7.60", "Mo 5.58 3.22 8.63", "Mo 3.35 1.94 9.66", "Mo 1.12 0.65 10.69", "Mo 5.58 3.23 11.71", "Mo 3.35 1.94 12.72", "Mo 1.12 0.65 13.73", "Mo 5.57 3.22 14.78", "Mo 3.44 1.97 16.24", "Mo 5.57 3.22 17.66", "Mo 1.12 0.65 18.72", "Mo 3.35 1.94 19.73", "Mo 5.59 3.23 20.74", "Mo 1.12 0.65 21.76", "Mo 3.35 1.94 22.79", "Mo 5.58 3.23 23.82", "Mo 1.12 0.65 24.85", "Mo 3.35 1.94 25.89", "Mo 5.58 3.23 26.92", "Mo 1.11 0.65 27.94", "Mo 3.35 1.94 28.94", "Mo 5.58 3.23 29.96", "Mo 1.13 0.66 31.00", "H -0.05 0.15 16.22", "H 6.73 3.74 0.00"]}, "run_times": ["r²SCAN stresses of the perfect crystal, for its lattice, in VASP (1 atoms): 109 s on 16 vCPUs (AMD EPYC).", "PBEsol stresses of the perfect crystal, for its lattice, in VASP (1 atoms): 48 s on 16 vCPUs (AMD EPYC).", "RPBE stresses of the perfect crystal, for its lattice, in VASP (1 atoms): 51 s on 16 vCPUs (AMD EPYC).", "r²SCAN relaxation in VASP, 20 runs (30 to 32 atoms): 754 to 3,634 s each on 32 vCPUs (AMD EPYC, Intel Xeon).", "r²SCAN single point from other starting moments in VASP, 2 runs (30 to 32 atoms): 1,169 to 1,262 s each on 32 vCPUs (AMD EPYC).", "PBEsol relaxation in VASP, 20 runs (30 to 32 atoms): 381 to 3,090 s each on 32 vCPUs (AMD EPYC, Intel Xeon).", "RPBE relaxation in VASP, 20 runs (30 to 32 atoms): 385 to 2,738 s each on 32 vCPUs (AMD EPYC, Intel Xeon)."]}